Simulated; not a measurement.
{"material": "Immm Na₂PtO₂(011) on P6₃mc BeO(10-10)", "family": "junctions of semiconductors and insulators", "design": {"substrate": "BeO", "film": "Na2PtO2", "fit": 1}, "method": "One abrupt interface between two stoichiometric slabs in vacuum, at 0 K, with the film strained to the substrate. Indices are on the axes of each space group's standard setting. Each crystal was relaxed beforehand in r²SCAN+rVV10 in VASP. The learned potential PET-MAD ranked its faces and endings, and with D3 chose the arrangement, and but for magnetic metals and some other magnets set the film's thinning and inner displacements and each slab's far face, which DFT holds as they are. r²SCAN+rVV10 in our DFT code (PAW, 480 eV, dipole correction) relaxed up to 6 Å on each side of the interface, and the same atoms of each slab alone, for up to three pairs of endings. The values are those of the pair with the highest work of separation less the cost of its two cuts, which is the potential's less what the bare slabs gain in DFT. Band edges are those of the unstrained bulk crystals in HSE06, plus any spin–orbit shift from r²SCAN in VASP, lined up by the atoms' potentials in each slab's middle, and followed to the interface along any field there.", "check_against_measurements": {"summary": "The valence offsets were compared with published measurements on 103 pairs, whatever face was measured, and the conduction offsets on 40, many of them derived from measured gaps. They were 0.91 and 0.93 eV off (root mean square). Half of the valence offsets were within 0.38 eV, but 19 missed by over 1 eV, and the worst by 3.9 eV. Sorted afterwards, those with a face that is said to be made neutral by a partly filled plane, or with a warning of a field, did no better than predicting no change, and those with a gap of over 6 eV were about 1.2 eV off. The work and the dipole are unchecked. About a fifth of the library was added after this comparison: most of its magnets, ordered alloys and semimetals, every crystal of over 24 atoms, and those with Pr, Nd or a noble gas.", "properties": {"valence offset": {"bar": "missed, with a mean error in a change of 0.92 eV, against a bar of 0.35 and 1.76 for predicting no change", "least_change_taken_as_resolved": "0.95 eV"}, "conduction offset": {"bar": "missed, with a mean error in a change of 0.70 eV, against a bar of 0.35 and 1.42 for predicting no change", "least_change_taken_as_resolved": "0.95 eV"}}}, "known_limit": "Our DFT code often warns that a k-mesh, which is shifted off Γ, lacks the crystal's symmetry. For 107 bulk crystals with that warning, the HSE06 gaps were within 0.1 eV of VASP's. Its effect on the slabs is untested.", "warnings": ["Nothing tests how far the two crystals would react in time, or whether this interface could be grown. Other faces, endings or oxygen contents can give very different values."], "substrate": {"formula": "BeO", "space_group": "P6_3mc", "lattice_lengths_A": [2.689, 2.689, 4.366], "face": "(10-10)", "cells_in_the_ending": 1, "outer_planes_before_relaxing": "BeO, BeO at 0.8 Å, BeO at 2.3 Å", "on_the_relaxed_bare_face": "each element's outermost atom lies at a depth of 0.0 Å for O and 0.2 Å for Be", "hse06_gap_eV": 9.59, "r2scan_rvv10_gap_without_spin_orbit_coupling_eV": 8.51, "spin_orbit_coupling_included": false, "bare_ionisation_energy_eV": 8.48, "bare_electron_affinity_eV": -1.11}, "film": {"formula": "Na2PtO2", "space_group": "Immm", "lattice_lengths_A": [3.136, 4.539, 9.351], "face": "(011)", "cells_in_the_ending": 1, "outer_planes_before_relaxing": "Na, O at 0.7 Å, Pt at 1.3 Å, O at 1.9 Å", "on_the_relaxed_bare_face": "each element's outermost atom lies at a depth of 0.0 Å for Na, 0.6 Å for O and 1.2 Å for Pt", "note": "The lattice lengths are the unstrained crystal's, and the bare levels the strained film's.", "hse06_gap_eV": 3.19, "r2scan_rvv10_gap_without_spin_orbit_coupling_eV": 1.97, "spin_orbit_coupling_included": true, "bare_ionisation_energy_eV": 3.08, "bare_electron_affinity_eV": -0.11}, "fit": "3 cells of Na₂PtO₂(011) on 4 of BeO(10-10), with [1-11] along [1-210], in 47.0 Å² and 187 atoms; the film is strained by −0.9% and −3.0% in the plane and +2.2% along its normal", "values": {"valence_offset_eV": 3.57, "conduction_offset_eV": -2.83, "work_of_separation_J_per_m2": 0.76, "shortest_distance_across_A": 1.65, "interface_dipole_eV": -1.83, "alignment": "straddling (type I), with the lower conduction edge in Na₂PtO₂ and the higher valence edge in Na₂PtO₂"}, "standard_errors": {}, "definitions": {"valence_offset_eV": "The film's valence edge less the substrate's.", "conduction_offset_eV": "The film's conduction edge less the substrate's.", "work_of_separation_J_per_m2": "The energy to part the interface into two relaxed slabs, with the film still strained.", "shortest_distance_across_A": "The shortest distance between an atom of the substrate and one of the film.", "interface_dipole_eV": "How far joining raises the film's levels against the substrate's, from where a common vacuum level puts them."}, "search": ["the learned potential PET-MAD, with D3's dispersion, relaxed 32 placings, and has a work of separation of 1.00 J/m² for this one", "BeO ends, before relaxing and in one cell of its face, in BeO, BeO at 0.8 Å, BeO at 2.3 Å", "Na₂PtO₂ ends, before relaxing and in one cell of its face, in Na, O at 0.7 Å, Pt at 1.3 Å, O at 1.9 Å"], "other_endings": [], "bonding": "shortest distance across 1.65 Å (O–Be, the film's atom first); contacts within 1.17 times their covalent radii and 0.7 Å of both atoms' shortest: O–Be 2.1 per nm² at 1.65 Å, Na–O 10.6 per nm² at 2.37–2.65 Å, Na–Be 8.5 per nm² at 2.58–2.74 Å", "structure": {"cell_A": [[-5.377, 0.0, 0.0], [-2.689, -8.732, 0.0], [0.0, 0.0, 50.4]], "symbols": "Be O Be O Be O Be O Be O Be O Be O Be O Be O Be O Be O Be O Be O Be O Be O Be O Be O Be O Be O Be O Be O Be O Be O Be O Be O Be O Be O Be O Be O Be O Be O Be O Be O Be O Be O Be O Be O Be O Be O Be O Be O Be O Be O Be O Be O Be O Be O Be O Be O Be O Be O Be O Be O Be O Be O Be O Na O Pt O Na Na O Pt O Na Na O Pt O Na Na O Pt O Na Na O Pt O Na Na O Pt O Na Na O Pt O Na Na O Pt O Na Na O Pt O Na Na O Pt O Na Na O Pt O Na Na O Pt O Na Na O Pt O Na Na O Pt O Na Na O Pt O Na", "substrate_atoms": 112, "positions_from_the_learned_potential_A": [[-2.69, -0.14, 7.55], [-2.69, -1.62, 7.33], [-4.03, -2.17, 7.96], [-4.04, -3.83, 8.03], [-4.03, -0.02, 9.65], [-4.03, -1.64, 9.62], [-2.69, -2.17, 10.37], [-2.69, -3.83, 10.38], [-2.69, -0.0, 11.94], [-2.69, -1.65, 11.94], [-4.03, -2.18, 12.71], [-4.03, -3.83, 12.71], [-4.03, -0.0, 14.26], [-4.03, -1.65, 14.26], [-2.69, -2.18, 15.04], [-2.69, -3.83, 15.04], [-2.69, -0.0, 16.59], [-2.69, -1.65, 16.59], [-4.03, -2.18, 17.37], [-4.03, -3.83, 17.37], [-4.03, -0.01, 18.91], [-4.03, -1.65, 18.96], [-5.41, -2.19, 19.69], [-5.38, -3.82, 19.69], [-5.36, -8.72, 21.29], [-2.7, -1.64, 21.36], [-4.04, -2.37, 21.64], [-4.01, -3.84, 21.96], [-5.38, -0.14, 7.55], [-5.38, -1.62, 7.33], [-1.35, -2.17, 7.96], [-1.35, -3.83, 8.03], [-1.34, -0.02, 9.65], [-1.35, -1.64, 9.62], [-5.38, -2.17, 10.37], [-5.38, -3.83, 10.38], [-5.38, -0.0, 11.94], [-5.38, -1.65, 11.94], [-1.34, -2.18, 12.71], [-1.34, -3.83, 12.71], [-1.34, -0.0, 14.26], [-1.34, -1.65, 14.26], [-5.38, -2.18, 15.04], [-5.38, -3.83, 15.04], [-5.38, -0.0, 16.59], [-5.38, -1.65, 16.59], [-1.34, -2.18, 17.37], [-1.34, -3.83, 17.37], [-4.03, -8.73, 18.91], [-1.35, -1.64, 18.94], [-2.66, -2.18, 19.69], [-2.69, -3.82, 19.67], [-0.01, -0.01, 21.31], [-5.38, -1.65, 21.34], [-1.31, -2.28, 22.22], [-1.36, -3.84, 21.96], [-2.69, -4.51, 7.55], [-2.69, -5.99, 7.33], [-4.03, -6.54, 7.96], [-4.04, -8.19, 8.03], [-4.03, -4.38, 9.65], [-4.03, -6.01, 9.62], [-2.69, -6.54, 10.37], [-2.69, -8.2, 10.38], [-2.69, -4.37, 11.94], [-2.69, -6.02, 11.94], [-4.03, -6.55, 12.71], [-4.03, -8.2, 12.71], [-4.03, -4.37, 14.26], [-4.03, -6.02, 14.26], [-2.69, -6.55, 15.04], [-2.69, -8.2, 15.04], [-2.69, -4.37, 16.59], [-2.69, -6.02, 16.59], [-4.03, -6.55, 17.37], [-4.03, -8.2, 17.37], [-4.04, -4.34, 18.91], [-4.03, -6.01, 18.92], [-5.36, -6.56, 19.61], [-5.38, -8.19, 19.68], [-2.66, -4.33, 21.23], [-2.69, -6.01, 21.26], [-4.04, -6.69, 21.71], [-4.03, -8.16, 21.95], [-5.38, -4.51, 7.55], [-5.38, -5.99, 7.33], [-6.72, -6.54, 7.96], [-6.72, -8.19, 8.03], [-6.72, -4.38, 9.65], [-6.72, -6.01, 9.62], [-5.38, -6.54, 10.37], [-5.38, -8.2, 10.38], [-5.38, -4.37, 11.94], [-5.38, -6.02, 11.94], [-6.72, -6.55, 12.71], [-6.72, -8.2, 12.71], [-6.72, -4.37, 14.26], [-6.72, -6.02, 14.26], [-5.38, -6.55, 15.04], [-5.38, -8.2, 15.04], [-5.38, -4.37, 16.59], [-5.38, -6.02, 16.59], [-6.72, -6.55, 17.37], [-6.72, -8.2, 17.37], [-6.71, -4.35, 18.91], [-6.72, -6.01, 18.93], [-2.7, -6.57, 19.61], [-2.68, -8.2, 19.69], [-5.4, -4.35, 21.32], [-5.37, -6.01, 21.22], [-6.7, -6.69, 21.58], [-6.72, -8.14, 21.99], [-4.78, -4.58, 43.07], [-1.31, -3.56, 42.49], [-1.99, -5.36, 41.83], [-3.57, -4.25, 41.18], [-5.54, -3.25, 40.48], [-2.97, -4.06, 38.99], [-4.04, -5.97, 38.31], [-5.61, -4.85, 37.66], [-1.81, -3.74, 37.02], [-2.84, -5.64, 36.33], [-1.13, -3.52, 34.83], [-2.16, -5.42, 34.14], [-3.73, -4.3, 33.49], [-4.42, -6.09, 32.85], [-6.34, -5.08, 32.15], [-3.73, -5.87, 30.66], [-5.65, -4.86, 29.96], [-1.85, -3.74, 29.32], [-2.55, -5.55, 28.71], [-4.49, -4.54, 28.0], [-1.96, -5.36, 26.53], [-3.92, -4.29, 25.85], [-5.43, -3.23, 25.01], [-6.14, -5.1, 24.63], [-2.68, -4.1, 23.84], [-3.88, -7.49, 43.07], [-5.79, -6.47, 42.49], [-6.47, -8.27, 41.83], [-2.68, -7.17, 41.18], [-4.64, -6.16, 40.48], [-7.45, -6.97, 38.99], [-0.45, -0.15, 38.31], [-4.72, -7.76, 37.66], [-6.3, -6.65, 37.02], [-7.32, -8.55, 36.33], [-5.61, -6.43, 34.83], [-6.64, -8.33, 34.14], [-2.84, -7.21, 33.49], [-0.83, -0.27, 32.85], [-5.44, -7.99, 32.15], [-0.14, -0.05, 30.66], [-4.76, -7.77, 29.96], [-6.34, -6.65, 29.32], [-7.04, -8.47, 28.72], [-3.61, -7.46, 28.05], [-6.42, -8.31, 26.56], [-3.01, -7.34, 25.94], [-4.57, -6.15, 25.31], [-5.23, -7.93, 24.72], [-7.17, -7.03, 24.04], [-5.67, -1.66, 43.07], [-2.21, -0.65, 42.49], [-2.88, -2.45, 41.83], [-4.47, -1.34, 41.18], [-1.06, -0.34, 40.48], [-3.86, -1.15, 38.99], [-4.93, -3.06, 38.31], [-1.13, -1.94, 37.66], [-2.71, -0.83, 37.02], [-3.74, -2.72, 36.33], [-2.02, -0.61, 34.83], [-3.05, -2.51, 34.14], [-4.63, -1.39, 33.49], [-5.31, -3.18, 32.85], [-1.86, -2.17, 32.15], [-4.62, -2.96, 30.66], [-1.17, -1.95, 29.96], [-2.75, -0.83, 29.32], [-3.42, -2.63, 28.65], [-5.37, -1.65, 27.88], [-2.75, -2.41, 26.36], [-4.65, -1.44, 25.55], [-0.92, -0.33, 25.06], [-1.42, -2.04, 23.94], [-3.44, -0.88, 23.7]], "relaxed_positions_A": [[-2.69, -0.14, 7.55], [-2.69, -1.62, 7.33], [-4.03, -2.17, 7.96], [-4.04, -3.83, 8.03], [-4.03, -0.02, 9.65], [-4.03, -1.64, 9.62], [-2.69, -2.17, 10.37], [-2.69, -3.83, 10.38], [-2.69, -0.0, 11.94], [-2.69, -1.65, 11.94], [-4.03, -2.18, 12.71], [-4.03, -3.83, 12.71], [-4.03, -0.0, 14.26], [-4.03, -1.65, 14.26], [-2.69, -2.18, 15.04], [-2.69, -3.83, 15.04], [-2.69, -0.0, 16.59], [-2.69, -1.65, 16.59], [-4.03, -2.18, 17.37], [-4.03, -3.83, 17.37], [-4.03, -0.01, 18.93], [-4.03, -1.65, 18.95], [-5.41, -2.19, 19.71], [-5.38, -3.83, 19.69], [-5.36, -8.73, 21.31], [-2.7, -1.64, 21.35], [-4.04, -2.36, 21.68], [-4.01, -3.84, 21.96], [-5.38, -0.14, 7.55], [-5.38, -1.62, 7.33], [-1.35, -2.17, 7.96], [-1.35, -3.83, 8.03], [-1.34, -0.02, 9.65], [-1.35, -1.64, 9.62], [-5.38, -2.17, 10.37], [-5.38, -3.83, 10.38], [-5.38, -0.0, 11.94], [-5.38, -1.65, 11.94], [-1.34, -2.18, 12.71], [-1.34, -3.83, 12.71], [-1.34, -0.0, 14.26], [-1.34, -1.65, 14.26], [-5.38, -2.18, 15.04], [-5.38, -3.83, 15.04], [-5.38, -0.0, 16.59], [-5.38, -1.65, 16.59], [-1.34, -2.18, 17.37], [-1.34, -3.83, 17.37], [-4.03, -8.73, 18.93], [-1.35, -1.64, 18.94], [-2.66, -2.18, 19.72], [-2.69, -3.82, 19.67], [-0.01, -0.01, 21.34], [-5.38, -1.66, 21.33], [-1.3, -2.29, 22.28], [-1.36, -3.84, 21.96], [-2.69, -4.51, 7.55], [-2.69, -5.99, 7.33], [-4.03, -6.54, 7.96], [-4.04, -8.19, 8.03], [-4.03, -4.38, 9.65], [-4.03, -6.01, 9.62], [-2.69, -6.54, 10.37], [-2.69, -8.2, 10.38], [-2.69, -4.37, 11.94], [-2.69, -6.02, 11.94], [-4.03, -6.55, 12.71], [-4.03, -8.2, 12.71], [-4.03, -4.37, 14.26], [-4.03, -6.02, 14.26], [-2.69, -6.55, 15.04], [-2.69, -8.2, 15.04], [-2.69, -4.37, 16.59], [-2.69, -6.02, 16.59], [-4.03, -6.55, 17.37], [-4.03, -8.2, 17.37], [-4.04, -4.34, 18.93], [-4.03, -6.01, 18.91], [-5.37, -6.56, 19.63], [-5.38, -8.2, 19.68], [-2.66, -4.34, 21.26], [-2.69, -6.02, 21.26], [-4.05, -6.68, 21.78], [-4.03, -8.16, 21.94], [-5.38, -4.51, 7.55], [-5.38, -5.99, 7.33], [-6.72, -6.54, 7.96], [-6.72, -8.19, 8.03], [-6.72, -4.38, 9.65], [-6.72, -6.01, 9.62], [-5.38, -6.54, 10.37], [-5.38, -8.2, 10.38], [-5.38, -4.37, 11.94], [-5.38, -6.02, 11.94], [-6.72, -6.55, 12.71], [-6.72, -8.2, 12.71], [-6.72, -4.37, 14.26], [-6.72, -6.02, 14.26], [-5.38, -6.55, 15.04], [-5.38, -8.2, 15.04], [-5.38, -4.37, 16.59], [-5.38, -6.02, 16.59], [-6.72, -6.55, 17.37], [-6.72, -8.2, 17.37], [-6.72, -4.35, 18.93], [-6.72, -6.01, 18.92], [-2.7, -6.57, 19.64], [-2.68, -8.2, 19.68], [-5.4, -4.35, 21.35], [-5.37, -6.01, 21.23], [-6.7, -6.67, 21.65], [-6.72, -8.14, 22.0], [-4.8, -4.6, 43.15], [-1.33, -3.59, 42.57], [-2.0, -5.39, 41.91], [-3.59, -4.28, 41.26], [-5.56, -3.28, 40.55], [-2.99, -4.08, 39.07], [-4.05, -6.0, 38.39], [-5.63, -4.88, 37.74], [-1.83, -3.76, 37.1], [-2.86, -5.66, 36.4], [-1.14, -3.54, 34.91], [-2.17, -5.44, 34.21], [-3.75, -4.32, 33.57], [-4.43, -6.12, 32.92], [-6.36, -5.11, 32.23], [-3.75, -5.9, 30.74], [-5.67, -4.89, 30.04], [-1.87, -3.77, 29.39], [-2.57, -5.57, 28.78], [-4.51, -4.57, 28.06], [-1.94, -5.37, 26.61], [-3.92, -4.29, 25.9], [-5.41, -3.25, 25.02], [-6.13, -5.12, 24.64], [-2.67, -4.11, 23.93], [-3.9, -7.51, 43.15], [-5.81, -6.5, 42.57], [-6.49, -8.3, 41.91], [-2.7, -7.19, 41.26], [-4.66, -6.19, 40.55], [-7.47, -6.99, 39.07], [-0.47, -0.17, 38.39], [-4.74, -7.79, 37.74], [-6.31, -6.67, 37.1], [-7.34, -8.57, 36.4], [-5.63, -6.45, 34.91], [-6.66, -8.35, 34.21], [-2.86, -7.23, 33.57], [-0.85, -0.3, 32.92], [-5.46, -8.02, 32.23], [-0.16, -0.08, 30.74], [-4.78, -7.8, 30.04], [-6.35, -6.68, 29.39], [-7.06, -8.5, 28.79], [-3.63, -7.48, 28.13], [-6.4, -8.33, 26.65], [-3.02, -7.38, 26.02], [-4.55, -6.17, 25.32], [-5.23, -7.95, 24.78], [-7.17, -7.06, 24.16], [-5.69, -1.69, 43.15], [-2.23, -0.68, 42.57], [-2.9, -2.48, 41.91], [-4.49, -1.37, 41.26], [-1.08, -0.37, 40.55], [-3.88, -1.17, 39.07], [-4.95, -3.09, 38.39], [-1.15, -1.97, 37.74], [-2.73, -0.85, 37.1], [-3.76, -2.75, 36.4], [-2.04, -0.63, 34.91], [-3.07, -2.53, 34.21], [-4.65, -1.41, 33.57], [-5.33, -3.21, 32.92], [-1.88, -2.19, 32.23], [-4.64, -2.99, 30.74], [-1.19, -1.98, 30.04], [-2.77, -0.86, 29.39], [-3.45, -2.65, 28.73], [-5.4, -1.67, 27.95], [-2.76, -2.43, 26.49], [-4.64, -1.45, 25.58], [-0.91, -0.35, 25.1], [-1.4, -2.05, 23.91], [-3.43, -0.9, 23.78]], "largest_force_eV_per_A": 0.071}, "run_times": ["structure search with the learned potential PET-MAD and D3 (187 atoms): 457 s on 16 vCPUs (AMD EPYC).", "r²SCAN+rVV10 potentials and edges of a bulk crystal in our DFT code, 2 runs (4 to 5 atoms): 3 to 5 s each on 16 vCPUs (AMD EPYC).", "HSE06 band edges of a bulk crystal in our DFT code, 2 runs (4 to 5 atoms): 4 to 7 s each on 16 vCPUs (AMD EPYC).", "r²SCAN+rVV10 relaxation of a slab in our DFT code, 3 runs (75 to 187 atoms): 46 to 402 s each on 16 vCPUs (AMD EPYC).", "r²SCAN+rVV10 single point of a slab in our DFT code, 3 runs (75 to 187 atoms): 38 to 403 s each on 16 vCPUs (AMD EPYC, Intel Xeon)."]}